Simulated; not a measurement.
{"formula": "RbSnCl2F", "space_group": "P2_1/m", "property": "Bader charges", "method": {"name": "r²SCAN+rVV10, with Bader's analysis of the density", "program": "our DFT code", "known_error": "In our tests on over 100 crystals, our DFT code's and VASP's mean charges of an element differed by 0.01 e in the median, and by about 0.3 e at most, in perchlorates, where our DFT code's match a calculation with all the electrons."}, "notes": ["A Bader charge is not an oxidation state: in a salt it's usually smaller, and in an alloy it also counts how the atoms share the space.", "Our own script averages the atoms' charges, and gives any maximum of the density on a bond between two like atoms of a non-metal or metalloid to those atoms.", "The values leave out spin–orbit coupling.", "The remaining notes are on the crystal's structure and ground state.", "The gap of a halide in r²SCAN+rVV10 is typically 25 to 35% too narrow, by our tests."], "values": {"mean_charges_e": {"Rb": 0.88, "Sn": 1.37, "Cl": -0.73, "F": -0.8}, "mean_basin_volumes_Å3": {"Rb": 26.0, "Sn": 21.6, "Cl": 31.6, "F": 16.1}}, "structure": {"cell": {"a": 7.964, "b": 4.156, "c": 7.996, "beta": 106.48}, "sites": [["Rb", "2e", 0.1624, 0.25, 0.3471], ["Sn", "2e", 0.64, 0.25, 0.1684], ["Cl", "2e", 0.1455, 0.25, 0.8964], ["Cl", "2e", 0.5171, 0.25, 0.6884], ["F", "2e", 0.8209, 0.25, 0.4069]], "relaxed_in": "r²SCAN+rVV10", "starting_structure": "a guess, made by putting other elements into another crystal's structure, and relaxing or resizing it with learned potentials"}, "ground_state": {"method": "r²SCAN+rVV10", "program": "our DFT code", "energy_above_hull_meV_per_atom": 0, "magnetic_order": "none"}, "notes_on_the_results": {"notes": ["The remaining notes are on the crystal's structure and ground state.", "The crystal's relaxation began in space group P-1 with 10 atoms in the primitive cell, and ended within 0.03 Å of the higher symmetry of space group P2_1/m."]}, "run_times": {"this_property": ["Our DFT code, r²SCAN+rVV10 single point with Bader charges (10 atoms, 160 k-points): 17 s on 16 vCPUs (Intel Xeon)."]}}